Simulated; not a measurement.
{"formula": "RbK3P2O7", "space_group": "C222_1", "property": "effective masses", "method": {"name": "r²SCAN without spin–orbit coupling or phonons, as the bare bands' conductivity masses, averaged over each edge's carriers at 300 K", "program": "The DFT code and BoltzTraP2 26.3.1", "known_error": "We have no test on bands as narrow as its holes', whose masses depend strongly on the functional, and whose real carriers often hop as small polarons, while in our tests the electrons' masses of 12 semiconductors were 8% off HSE06's."}, "notes": ["A carrier's mass is the harmonic mean over directions.", "The distance to the next band is the least at one k-point, among the states within 0.1 eV of the edge.", "A density-of-states mass gives the effective density of states at 300 K, and can lie under the conductivity mass where a band isn't parabolic.", "The remaining notes are on the crystal's structure and ground state.", "The gap in r²SCAN is typically 20 to 30% too narrow, by our tests."], "structure": {"cell": {"a": 6.026, "b": 10.297, "c": 14.41}, "sites": [["Rb", "4b", 0, 0.0449, 0.25], ["K", "4a", 0.0143, 0, 0], ["K", "8c", 0.0007, 0.3528, 0.0827], ["P", "8c", 0.0126, 0.3165, 0.8573], ["O", "4b", 0, 0.6299, 0.25], ["O", "8c", 0.0709, 0.1735, 0.8567], ["O", "8c", 0.1929, 0.3998, 0.9017], ["O", "8c", 0.2146, 0.3464, 0.6012]], "relaxed_in": "r²SCAN", "starting_structure": "a guess, made by putting other elements into another crystal's structure, and relaxing or resizing it with learned potentials"}, "values": {"electron_mass_mₑ": 0.58, "electron_masses_by_direction_mₑ": {"along c": 0.56, "along b": 0.58, "along a": 0.6}, "electron_density_of_states_mass_mₑ": 0.57, "effective_density_of_conduction_states_at_300_K_per_cm3": 1.1e+19, "conduction_bottom_at": "Γ", "distance_to_the_next_conduction_band_eV": 0.46, "hole_mass_mₑ": 16, "hole_masses_by_direction_mₑ": {"along b": 11, "along a": 16, "along c": 39}, "hole_density_of_states_mass_mₑ": 12, "effective_density_of_valence_states_at_300_K_per_cm3": 9.8e+20, "valence_top_at": "Γ", "distance_to_the_next_valence_band_eV": 0.0}, "ground_state": {"method": "r²SCAN", "program": "dft", "energy_above_hull_meV_per_atom": 0, "magnetic_order": "none"}, "run_times": {"this_property": ["r²SCAN single point with band energies, 6 runs (26 atoms, 24 k-points): from 13 s (bands at 62 k-points) to 92 s (bands at 320 k-points) on 16 vCPUs, summing to 4.0 min.", "BoltzTraP2, band interpolation and Boltzmann transport (26 atoms, 8 bands, 251 irreducible k-points): 14 s on 4 vCPUs (Intel Xeon).", "Together these used 65 vCPU-minutes."]}}